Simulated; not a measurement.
{"material": "P6₃/mmc ScAl₃C₃(0001) on R-3m KTbS₂(0001)", "family": "junctions of semiconductors and insulators", "design": {"substrate": "KTbS2", "film": "ScAl3C3", "fit": 1}, "method": "One abrupt interface between two stoichiometric slabs in vacuum, at 0 K, with the film strained to the substrate. Indices are on the axes of each space group's standard setting. Each crystal was relaxed beforehand in r²SCAN+rVV10 in VASP. The learned potential PET-MAD ranked its faces and endings, and with D3 chose the arrangement, and but for magnetic metals and some other magnets set the film's thinning and inner displacements and each slab's far face, which DFT holds as they are. r²SCAN+rVV10 in our DFT code (PAW, 480 eV, dipole correction) relaxed up to 6 Å on each side of the interface, and the same atoms of each slab alone, for up to three pairs of endings. The values are those of the pair with the highest work of separation less the cost of its two cuts, which is the potential's less what the bare slabs gain in DFT. Band edges are those of the unstrained bulk crystals in HSE06, plus any spin–orbit shift from r²SCAN in VASP, lined up by the atoms' potentials in each slab's middle, and followed to the interface along any field there.", "check_against_measurements": {"summary": "The valence offsets were compared with published measurements on 103 pairs, whatever face was measured, and the conduction offsets on 40, many of them derived from measured gaps. They were 0.91 and 0.93 eV off (root mean square). Half of the valence offsets were within 0.38 eV, but 19 missed by over 1 eV, and the worst by 3.9 eV. Sorted afterwards, those with a face that is said to be made neutral by a partly filled plane, or with a warning of a field, did no better than predicting no change, and those with a gap of over 6 eV were about 1.2 eV off. The work and the dipole are unchecked. About a fifth of the library was added after this comparison: most of its magnets, ordered alloys and semimetals, every crystal of over 24 atoms, and those with Pr, Nd or a noble gas.", "properties": {"valence offset": {"bar": "missed, with a mean error in a change of 0.92 eV, against a bar of 0.35 and 1.76 for predicting no change", "least_change_taken_as_resolved": "0.95 eV"}, "conduction offset": {"bar": "missed, with a mean error in a change of 0.70 eV, against a bar of 0.35 and 1.42 for predicting no change", "least_change_taken_as_resolved": "0.95 eV"}}}, "known_limit": "Where our DFT code holds a lanthanide's 4f shell in the core, it uses pslibrary's PAW files with an added f projector. That projector was set by agreement with VASP, so a repeat in VASP isn't wholly independent.", "warnings": ["The 4f electrons of Tb are held in the core, as for a trivalent atom, by pslibrary's PAW files with an added f projector that was set by agreement with VASP.", "Nothing tests how far the two crystals would react in time, or whether this interface could be grown. Other faces, endings or oxygen contents can give very different values."], "caution": "Some of these results are doubtful; see the notes after them.", "substrate": {"formula": "KTbS2", "space_group": "R-3m", "lattice_lengths_A": [4.038, 4.038, 21.829], "face": "(0001)", "cells_in_the_ending": 2, "outer_planes_before_relaxing": "K, S₂ at 2.1 Å", "on_the_relaxed_bare_face": "each element's outermost atom lies at a depth of 0.0 Å for K, 1.9 Å for S and 3.4 Å for Tb", "hse06_gap_eV": 3.14, "r2scan_rvv10_gap_without_spin_orbit_coupling_eV": 2.6, "spin_orbit_coupling_included": true, "bare_ionisation_energy_eV": 2.26, "bare_electron_affinity_eV": -0.88}, "film": {"formula": "ScAl3C3", "space_group": "P6_3/mmc", "lattice_lengths_A": [3.342, 3.342, 16.691], "face": "(0001)", "cells_in_the_ending": 2, "outer_planes_before_relaxing": "Sc, C₂ at 1.5 Å, Al₂ at 2.2 Å", "on_the_relaxed_bare_face": "each element's outermost atom lies at a depth of 0.0 Å for Sc, 0.9 Å for C and 1.6 Å for Al", "note": "The lattice lengths are the unstrained crystal's, and the bare levels the strained film's.", "hse06_gap_eV": 0.73, "r2scan_rvv10_gap_without_spin_orbit_coupling_eV": 0.26, "spin_orbit_coupling_included": false, "bare_ionisation_energy_eV": 2.54, "bare_electron_affinity_eV": 1.81}, "fit": "8 cells of ScAl₃C₃(0001) on 6 of KTbS₂(0001), with [11-20] along [1-100], in 84.7 Å² and 240 atoms; the film is strained by +4.6% and +4.6% in the plane and −1.8% along its normal", "values": {"valence_offset_eV": 2.37, "conduction_offset_eV": -0.04, "work_of_separation_J_per_m2": 1.38, "shortest_distance_across_A": 2.78, "interface_dipole_eV": 2.65, "alignment": "between types I and II, as the two conduction edges are nearly level"}, "standard_errors": {"valence_offset_eV": 0.11, "conduction_offset_eV": 0.11, "interface_dipole_eV": 0.11}, "definitions": {"valence_offset_eV": "The film's valence edge less the substrate's.", "conduction_offset_eV": "The film's conduction edge less the substrate's.", "work_of_separation_J_per_m2": "The energy to part the interface into two relaxed slabs, with the film still strained.", "shortest_distance_across_A": "The shortest distance between an atom of the substrate and one of the film.", "interface_dipole_eV": "How far joining raises the film's levels against the substrate's, from where a common vacuum level puts them.", "standard_errors": "Rough allowances for tied endings, a field in a slab, charge in r²SCAN's bands or a semimetal's gap on the k-mesh. They aren't statistical, and leave out the method's own error."}, "search": ["the learned potential PET-MAD, with D3's dispersion, relaxed 32 placings, and has a work of separation of 1.44 J/m² for this one", "KTbS₂(0001) is made neutral by a partly filled outer plane, and ends, before relaxing and in 2 cells of its face, in K, S₂ at 2.1 Å", "ScAl₃C₃(0001) is made neutral by a partly filled outer plane, and ends, before relaxing and in 2 cells of its face, in Sc, C₂ at 1.5 Å, Al₂ at 2.2 Å", "the potential has no spin, and was given Y in place of Tb"], "other_endings": [], "bonding": "shortest distance across 2.78 Å (Sc–S, the film's atom first); contacts within 1.17 times their covalent radii and 0.7 Å of both atoms' shortest: Sc–S 4.7 per nm² at 2.78–2.83 Å, C–K 10.6 per nm² at 2.80–2.97 Å, Al–K 10.6 per nm² at 3.15–3.34 Å, Sc–K 3.5 per nm² at 3.40–3.47 Å", "structure": {"cell_A": [[-6.057, -3.497, 0.0], [6.057, -10.492, 0.0], [0.0, 0.0, 60.48]], "symbols": "K S S Tb Tb S S K K S S Tb Tb S S K K S S Tb Tb S S K K S S Tb Tb S S K K S S Tb Tb S S K K S S Tb Tb S S K K S S Tb Tb S S K K S S Tb Tb S S K K S S Tb Tb S S K Sc C C Al Al Al C Al C Al Al C C Sc Sc C C Al Al Al C Al C Al Al C C Sc Sc C C Al Al Al C Al C Al Al C C Sc Sc C C Al Al Al C Al C Al Al C C Sc Sc C C Al Al Al C Al C Al Al C C Sc Sc C C Al Al Al C Al C Al Al C C Sc Sc C C Al Al Al C Al C Al Al C C Sc Sc C C Al Al Al C Al C Al Al C C Sc Sc C C Al Al Al C Al C Al Al C C Sc Sc C C Al Al Al C Al C Al Al C C Sc Sc C C Al Al Al C Al C Al Al C C Sc Sc C C Al Al Al C Al C Al Al C C Sc", "substrate_atoms": 72, "positions_from_the_learned_potential_A": [[-0.03, -7.01, 7.24], [-2.01, -8.15, 9.11], [2.01, -8.17, 9.07], [2.03, -5.82, 10.55], [-0.02, -9.34, 10.6], [0.02, -6.98, 12.05], [4.02, -7.0, 12.06], [2.02, -8.16, 14.18], [-2.02, -8.16, 14.18], [0.0, -9.33, 16.33], [2.02, -5.83, 16.33], [-2.02, -10.49, 17.82], [0.0, -6.99, 17.82], [2.02, -8.16, 19.31], [-2.02, -8.16, 19.31], [2.02, -5.83, 21.46], [0.0, -9.33, 21.46], [0.04, -7.03, 23.67], [-2.01, -10.49, 23.66], [-2.02, -8.17, 25.11], [2.08, -8.2, 25.09], [2.04, -5.79, 26.74], [-0.02, -9.35, 26.72], [-0.43, -6.76, 28.48], [-2.05, -3.51, 7.24], [-4.03, -4.66, 9.11], [-0.01, -4.67, 9.07], [0.02, -2.32, 10.55], [-2.04, -5.84, 10.6], [-2.0, -3.49, 12.05], [2.0, -3.51, 12.06], [0.0, -4.66, 14.18], [-4.04, -4.66, 14.18], [-2.02, -5.83, 16.33], [0.0, -2.33, 16.33], [-4.04, -6.99, 17.82], [-2.02, -3.5, 17.82], [-0.0, -4.66, 19.31], [-4.04, -4.66, 19.31], [0.0, -2.33, 21.46], [-2.02, -5.83, 21.46], [-2.02, -3.46, 23.63], [2.01, -3.52, 23.62], [-4.05, -4.65, 25.03], [-0.01, -4.66, 25.09], [-0.01, -2.41, 26.67], [-2.06, -5.81, 26.37], [-3.82, -4.8, 28.51], [1.99, -10.51, 7.24], [0.01, -11.65, 9.11], [4.03, -11.66, 9.07], [4.05, -9.32, 10.55], [2.0, -12.84, 10.6], [2.03, -10.48, 12.05], [6.04, -10.5, 12.06], [4.04, -11.66, 14.18], [0.0, -11.66, 14.18], [2.02, -12.82, 16.33], [4.04, -9.33, 16.33], [0.0, -13.99, 17.82], [2.02, -10.49, 17.82], [4.04, -11.66, 19.31], [-0.0, -11.66, 19.31], [4.04, -9.33, 21.46], [2.02, -12.82, 21.46], [2.03, -10.5, 23.67], [0.01, -13.98, 23.65], [0.02, -11.66, 25.18], [-2.0, -1.16, 25.19], [4.12, -9.34, 26.5], [2.06, -12.79, 26.71], [2.41, -8.39, 28.58], [-3.68, -5.0, 53.24], [-1.66, -5.02, 52.26], [-1.53, -1.29, 52.03], [0.5, -4.77, 51.65], [0.35, -1.53, 51.44], [-1.59, -4.89, 49.58], [0.43, -4.89, 49.59], [-1.59, -1.39, 49.53], [0.43, -1.39, 49.49], [0.42, -4.9, 47.55], [0.42, -1.4, 47.55], [-1.59, -4.9, 46.88], [-1.59, -1.4, 46.88], [-3.61, -4.9, 45.44], [-0.59, -3.15, 45.44], [0.43, -4.9, 43.99], [0.43, -1.4, 43.99], [-1.6, -4.9, 43.32], [-1.6, -1.4, 43.32], [0.43, -4.9, 41.34], [-1.59, -4.9, 41.34], [0.43, -1.4, 41.34], [-1.59, -1.4, 41.34], [-1.6, -4.9, 39.36], [-1.6, -1.4, 39.36], [0.42, -4.89, 38.69], [0.42, -1.4, 38.69], [-3.61, -4.9, 37.25], [-0.58, -3.15, 37.25], [-1.59, -4.9, 35.8], [-1.59, -1.4, 35.8], [0.43, -4.9, 35.13], [0.43, -1.4, 35.13], [-1.59, -4.89, 33.26], [0.41, -4.89, 33.17], [-1.6, -1.41, 33.18], [0.42, -1.4, 33.11], [0.32, -4.96, 31.2], [0.41, -1.27, 31.09], [-1.55, -4.82, 30.47], [-1.66, -1.51, 30.41], [-0.61, -3.14, 29.29], [-0.65, -6.75, 53.24], [1.37, -6.77, 52.26], [1.5, -3.04, 52.03], [3.53, -6.52, 51.65], [-2.68, -6.77, 51.44], [1.44, -6.64, 49.58], [3.46, -6.64, 49.59], [1.44, -3.14, 49.53], [-2.6, -6.64, 49.49], [3.45, -6.64, 47.55], [-2.6, -6.64, 47.55], [1.44, -6.65, 46.88], [1.44, -3.15, 46.88], [-0.59, -6.64, 45.44], [2.44, -4.9, 45.44], [3.45, -6.64, 43.99], [-2.6, -6.64, 43.99], [1.43, -6.64, 43.32], [1.43, -3.15, 43.32], [3.45, -6.64, 41.34], [1.44, -6.64, 41.34], [-2.6, -6.64, 41.34], [1.44, -3.15, 41.34], [1.43, -6.64, 39.36], [1.43, -3.15, 39.36], [3.45, -6.64, 38.69], [-2.6, -6.64, 38.69], [-0.58, -6.64, 37.25], [2.44, -4.9, 37.25], [1.44, -6.64, 35.8], [1.44, -3.15, 35.8], [3.45, -6.65, 35.13], [-2.6, -6.65, 35.13], [1.43, -6.63, 33.07], [3.45, -6.63, 33.18], [1.42, -3.14, 33.1], [-2.6, -6.64, 33.1], [3.42, -6.71, 31.23], [-2.54, -6.53, 31.07], [1.47, -6.57, 30.67], [1.37, -3.25, 30.41], [2.39, -4.98, 29.37], [2.38, -8.5, 53.24], [4.4, -8.52, 52.26], [-1.53, -8.29, 52.03], [0.5, -11.77, 51.65], [0.35, -8.52, 51.44], [4.47, -8.39, 49.58], [0.43, -11.89, 49.59], [-1.59, -8.39, 49.53], [0.43, -8.39, 49.49], [0.42, -11.89, 47.55], [0.42, -8.39, 47.55], [4.46, -8.39, 46.88], [-1.59, -8.39, 46.88], [2.44, -8.39, 45.44], [-0.59, -10.14, 45.44], [0.43, -11.89, 43.99], [0.43, -8.39, 43.99], [4.46, -8.39, 43.32], [-1.6, -8.39, 43.32], [0.43, -11.89, 41.34], [4.46, -8.39, 41.34], [0.43, -8.39, 41.34], [-1.59, -8.39, 41.34], [4.46, -8.39, 39.36], [-1.6, -8.39, 39.36], [0.42, -11.89, 38.69], [0.42, -8.39, 38.69], [2.44, -8.39, 37.25], [-0.58, -10.14, 37.25], [4.46, -8.39, 35.8], [-1.59, -8.39, 35.8], [0.43, -11.89, 35.13], [0.43, -8.39, 35.13], [4.46, -8.39, 33.08], [0.42, -11.89, 33.18], [-1.6, -8.39, 33.2], [0.42, -8.4, 33.12], [0.36, -11.99, 31.2], [0.45, -8.35, 31.12], [4.49, -8.31, 30.66], [-1.66, -8.51, 30.37], [-0.62, -10.25, 29.32], [5.41, -10.25, 53.24], [-4.69, -3.27, 52.26], [1.5, -10.04, 52.03], [-2.53, -3.02, 51.65], [3.38, -10.27, 51.44], [-4.62, -3.14, 49.58], [-2.6, -3.14, 49.59], [1.44, -10.14, 49.53], [3.46, -10.13, 49.49], [-2.6, -3.15, 47.55], [3.45, -10.14, 47.55], [-4.62, -3.15, 46.88], [1.44, -10.14, 46.88], [5.47, -10.14, 45.44], [2.44, -11.89, 45.44], [-2.6, -3.15, 43.99], [3.45, -10.14, 43.99], [-4.62, -3.15, 43.32], [1.43, -10.14, 43.32], [-2.6, -3.15, 41.34], [-4.62, -3.15, 41.34], [3.45, -10.14, 41.34], [1.44, -10.14, 41.34], [-4.62, -3.15, 39.36], [1.43, -10.14, 39.36], [-2.6, -3.15, 38.69], [3.45, -10.14, 38.69], [5.47, -10.14, 37.25], [2.44, -11.89, 37.25], [-4.62, -3.15, 35.8], [1.44, -10.14, 35.8], [-2.6, -3.15, 35.13], [3.45, -10.14, 35.13], [-4.61, -3.14, 33.05], [-2.59, -3.16, 33.18], [1.44, -10.16, 33.16], [3.45, -10.15, 33.11], [-2.6, -3.26, 31.22], [3.56, -10.1, 31.06], [-4.55, -3.07, 30.7], [1.35, -10.27, 30.38], [2.38, -12.01, 29.35]], "relaxed_positions_A": [[-0.03, -7.01, 7.24], [-2.01, -8.15, 9.11], [2.01, -8.17, 9.07], [2.03, -5.82, 10.55], [-0.02, -9.34, 10.6], [0.02, -6.98, 12.05], [4.02, -7.0, 12.06], [2.02, -8.16, 14.18], [-2.02, -8.16, 14.18], [0.0, -9.33, 16.33], [2.02, -5.83, 16.33], [-2.02, -10.49, 17.82], [0.0, -6.99, 17.82], [2.02, -8.16, 19.31], [-2.02, -8.16, 19.31], [2.02, -5.83, 21.46], [0.0, -9.33, 21.46], [0.03, -7.03, 23.65], [-2.01, -10.49, 23.64], [-2.02, -8.17, 25.11], [2.06, -8.2, 25.08], [2.04, -5.79, 26.74], [-0.02, -9.35, 26.71], [-0.43, -6.75, 28.5], [-2.05, -3.51, 7.24], [-4.03, -4.66, 9.11], [-0.01, -4.67, 9.07], [0.02, -2.32, 10.55], [-2.04, -5.84, 10.6], [-2.0, -3.49, 12.05], [2.0, -3.51, 12.06], [0.0, -4.66, 14.18], [-4.04, -4.66, 14.18], [-2.02, -5.83, 16.33], [0.0, -2.33, 16.33], [-4.04, -6.99, 17.82], [-2.02, -3.5, 17.82], [0.0, -4.66, 19.31], [-4.04, -4.66, 19.31], [0.0, -2.33, 21.46], [-2.02, -5.83, 21.46], [-2.02, -3.47, 23.62], [2.0, -3.52, 23.6], [-4.06, -4.65, 25.02], [-0.01, -4.66, 25.09], [-0.01, -2.41, 26.67], [-2.07, -5.81, 26.38], [-3.82, -4.79, 28.53], [1.99, -10.51, 7.24], [0.01, -11.65, 9.11], [4.03, -11.66, 9.07], [4.05, -9.32, 10.55], [2.0, -12.84, 10.6], [2.03, -10.48, 12.05], [6.04, -10.5, 12.06], [4.04, -11.66, 14.18], [0.0, -11.66, 14.18], [2.02, -12.82, 16.33], [4.04, -9.33, 16.33], [0.0, -13.99, 17.82], [2.02, -10.49, 17.82], [4.04, -11.66, 19.31], [0.0, -11.66, 19.31], [4.04, -9.33, 21.46], [2.02, -12.82, 21.46], [2.02, -10.51, 23.65], [0.0, -13.98, 23.63], [0.02, -11.67, 25.17], [-2.0, -1.16, 25.19], [4.1, -9.34, 26.49], [2.05, -12.78, 26.72], [2.42, -8.4, 28.59], [-3.68, -5.0, 53.24], [-1.67, -5.02, 52.26], [-1.54, -1.29, 52.03], [0.5, -4.77, 51.66], [0.35, -1.53, 51.44], [-1.59, -4.89, 49.58], [0.43, -4.89, 49.59], [-1.59, -1.39, 49.53], [0.43, -1.39, 49.5], [0.42, -4.89, 47.56], [0.42, -1.4, 47.56], [-1.6, -4.9, 46.89], [-1.6, -1.4, 46.89], [-3.62, -4.89, 45.44], [-0.59, -3.15, 45.44], [0.42, -4.89, 44.0], [0.42, -1.4, 44.0], [-1.6, -4.89, 43.33], [-1.6, -1.4, 43.33], [0.42, -4.89, 41.34], [-1.6, -4.89, 41.35], [0.42, -1.4, 41.34], [-1.6, -1.4, 41.35], [-1.6, -4.89, 39.36], [-1.6, -1.4, 39.36], [0.42, -4.89, 38.7], [0.42, -1.4, 38.7], [-3.62, -4.89, 37.25], [-0.59, -3.15, 37.25], [-1.6, -4.89, 35.81], [-1.6, -1.4, 35.81], [0.42, -4.9, 35.13], [0.42, -1.4, 35.13], [-1.59, -4.89, 33.26], [0.41, -4.89, 33.18], [-1.6, -1.41, 33.17], [0.42, -1.4, 33.12], [0.32, -4.97, 31.2], [0.42, -1.26, 31.1], [-1.55, -4.82, 30.45], [-1.65, -1.5, 30.41], [-0.6, -3.13, 29.31], [-0.65, -6.75, 53.24], [1.36, -6.77, 52.26], [1.49, -3.04, 52.03], [3.53, -6.52, 51.66], [-2.68, -6.77, 51.44], [1.43, -6.64, 49.58], [3.45, -6.64, 49.59], [1.44, -3.14, 49.53], [-2.6, -6.64, 49.5], [3.45, -6.64, 47.56], [-2.61, -6.64, 47.56], [1.43, -6.64, 46.89], [1.43, -3.15, 46.89], [-0.59, -6.64, 45.44], [2.44, -4.89, 45.44], [3.45, -6.64, 44.0], [-2.61, -6.64, 44.0], [1.43, -6.64, 43.33], [1.43, -3.15, 43.33], [3.45, -6.64, 41.34], [1.43, -6.64, 41.35], [-2.61, -6.64, 41.34], [1.43, -3.15, 41.35], [1.43, -6.64, 39.36], [1.43, -3.15, 39.36], [3.45, -6.64, 38.7], [-2.61, -6.64, 38.7], [-0.59, -6.64, 37.25], [2.44, -4.89, 37.25], [1.43, -6.64, 35.81], [1.43, -3.15, 35.81], [3.45, -6.64, 35.13], [-2.61, -6.64, 35.13], [1.43, -6.63, 33.08], [3.45, -6.64, 33.19], [1.42, -3.15, 33.1], [-2.6, -6.64, 33.1], [3.42, -6.73, 31.23], [-2.54, -6.52, 31.07], [1.47, -6.57, 30.64], [1.37, -3.24, 30.4], [2.39, -4.98, 29.39], [2.38, -8.5, 53.24], [4.39, -8.51, 52.26], [-1.54, -8.29, 52.03], [0.5, -11.76, 51.66], [0.35, -8.52, 51.44], [4.46, -8.39, 49.58], [0.43, -11.88, 49.59], [-1.59, -8.39, 49.53], [0.43, -8.39, 49.5], [0.42, -11.89, 47.56], [0.42, -8.39, 47.56], [4.46, -8.39, 46.89], [-1.6, -8.39, 46.89], [2.44, -8.39, 45.44], [-0.59, -10.14, 45.44], [0.42, -11.89, 44.0], [0.42, -8.39, 44.0], [4.46, -8.39, 43.33], [-1.6, -8.39, 43.33], [0.42, -11.89, 41.34], [4.46, -8.39, 41.35], [0.42, -8.39, 41.34], [-1.6, -8.39, 41.35], [4.46, -8.39, 39.36], [-1.6, -8.39, 39.36], [0.42, -11.89, 38.7], [0.42, -8.39, 38.7], [2.44, -8.39, 37.25], [-0.59, -10.14, 37.25], [4.46, -8.39, 35.81], [-1.6, -8.39, 35.81], [0.42, -11.89, 35.13], [0.42, -8.39, 35.13], [4.46, -8.39, 33.14], [0.42, -11.89, 33.18], [-1.6, -8.4, 33.18], [0.42, -8.4, 33.12], [0.34, -12.0, 31.21], [0.45, -8.33, 31.12], [4.49, -8.31, 30.6], [-1.65, -8.5, 30.37], [-0.61, -10.24, 29.33], [5.41, -10.25, 53.24], [-4.69, -3.27, 52.26], [1.49, -10.04, 52.03], [-2.53, -3.02, 51.66], [3.38, -10.27, 51.44], [-4.62, -3.14, 49.58], [-2.6, -3.14, 49.59], [1.44, -10.13, 49.53], [3.45, -10.13, 49.5], [-2.61, -3.15, 47.56], [3.45, -10.14, 47.56], [-4.63, -3.15, 46.89], [1.43, -10.14, 46.89], [5.47, -10.14, 45.44], [2.44, -11.89, 45.44], [-2.61, -3.15, 44.0], [3.45, -10.14, 44.0], [-4.63, -3.15, 43.33], [1.43, -10.14, 43.33], [-2.61, -3.15, 41.34], [-4.63, -3.15, 41.35], [3.45, -10.14, 41.34], [1.43, -10.14, 41.35], [-4.63, -3.15, 39.36], [1.43, -10.14, 39.36], [-2.61, -3.14, 38.7], [3.45, -10.14, 38.7], [5.47, -10.14, 37.25], [2.44, -11.89, 37.25], [-4.63, -3.15, 35.81], [1.43, -10.14, 35.81], [-2.61, -3.15, 35.13], [3.45, -10.14, 35.13], [-4.61, -3.13, 33.06], [-2.59, -3.16, 33.19], [1.43, -10.16, 33.14], [3.45, -10.15, 33.11], [-2.61, -3.26, 31.22], [3.57, -10.08, 31.07], [-4.56, -3.07, 30.68], [1.36, -10.26, 30.39], [2.37, -11.99, 29.37]], "largest_force_eV_per_A": 0.051}, "notes_on_the_results": {"warnings": ["The slab of KTbS₂ carries a field, by which its levels are put 0.74 eV lower at the interface than in its middle. The values are less sure for that.", "KTbS₂'s bare levels, and so the dipole, are those of its partly filled plane, and may be far from a real surface's. So may the line-up, where the crystals hardly bond.", "The slab of ScAl₃C₃ carries a field, by which its levels are put 0.14 eV lower at the interface than in its middle. The values are less sure for that.", "ScAl₃C₃'s bare levels, and so the dipole, are those of its partly filled plane, and may be far from a real surface's. So may the line-up, where the crystals hardly bond.", "The joined cell has next to no gap in r²SCAN, so the offsets depend on how the states there are filled.", "The joined cell has rearranged, moving an atom of K in KTbS₂ by 2.2 Å, and another search could end elsewhere.", "Alone, the slab of KTbS₂ has rearranged, moving an atom of K by 2.5 Å, much as in the joined cell. Its bare levels are that slab's, and the work is measured against it."]}, "run_times": ["structure search with the learned potential PET-MAD and D3 (240 atoms): 591 s on 16 vCPUs (AMD EPYC).", "r²SCAN+rVV10 potentials and edges of a bulk crystal in our DFT code, 2 runs (4 to 14 atoms): 4 to 11 s each on 16 vCPUs (AMD EPYC, Intel Xeon).", "HSE06 band edges of a bulk crystal in our DFT code (4 atoms): 38 s on 16 vCPUs (Intel Xeon).", "HSE06 band edges of a bulk crystal in our DFT code (14 atoms): 7 s on 16 vCPUs (AMD EPYC).", "r²SCAN+rVV10 relaxation of a slab in our DFT code (240 atoms): 11,457 s on 16 vCPUs (Intel Xeon).", "r²SCAN+rVV10 single point of a slab in our DFT code (240 atoms): 2,675 s on 16 vCPUs (Intel Xeon).", "r²SCAN+rVV10 relaxation of a slab in our DFT code, 2 runs (72 to 168 atoms): 178 to 198 s each on 16 vCPUs (Intel Xeon).", "r²SCAN+rVV10 single point of a slab in our DFT code, 2 runs (72 to 168 atoms): 72 to 88 s each on 16 vCPUs (Intel Xeon)."]}